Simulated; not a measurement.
{"formula": "InSeCl", "space_group": "P2_1/c", "property": "orbital make-up of the electronic states", "method": {"name": "r²SCAN+rVV10, with Löwdin's projections of the states", "program": "our DFT code", "known_error": "In our tests on 61 crystals, our DFT code and VASP agreed within 0.05 eV on a centre and 1 point on a share nine times in ten, but another choice of orbitals often changes a share by 10 to 60% of itself, and typically moves a centre by 0.1 eV, or by 0.3 for an early metal's d and 0.7 for a metal's p."}, "notes": ["Our DFT code projects the states on free atoms' orbitals, made orthogonal by Löwdin's method, and our own script averages over energy, so counts and shares are approximate.", "A shell's centre is the mean energy of the middle 80% of its filled states, over all its element's atoms, and its marks are the means around their 10% and 90% points. Its count includes its share of the bonds, so a formally empty shell has one too.", "Energies are from the valence-band top, and states are counted down to −17 eV. A shell may have gaps between its marks, so its centre is a mean and needn't be a level. Weight in a distant band can pull a mark far out, and the centre too.", "The shares of the highest filled and the lowest empty state are means over any states that are degenerate with them. Those within 0.3 eV can differ, since a flatter band nearby can outweigh that state.", "The rest of the states lies in shells that aren't named, such as most elements' outer s, or in no orbital, as between the atoms.", "These states are calculated without spin–orbit coupling, which would split In 5p and Se 4p.", "The remaining notes are on the crystal's structure and ground state.", "The gap in r²SCAN+rVV10 is typically 20 to 30% too narrow, by our tests."], "values": {"filled_shells": {"In 5s": {"electrons_per_atom": 1.0, "centre_eV": -5.32, "lower_mark_eV": -11.4, "upper_mark_eV": -2.5}, "In 5p": {"electrons_per_atom": 1.5, "centre_eV": null, "lower_mark_eV": null, "upper_mark_eV": -1.1}, "Se 4p": {"electrons_per_atom": 4.4, "centre_eV": -1.56, "lower_mark_eV": -4.5, "upper_mark_eV": -0.2}, "Cl 3p": {"electrons_per_atom": 5.4, "centre_eV": -2.69, "lower_mark_eV": -4.5, "upper_mark_eV": -1.1}}, "shares_within_0.3_eV_of_the_valence_band_top_percent": {"Se 4p": 84, "Cl 3p": 8, "In 5p": 4, "In 5s": 1, "the rest": 3}, "shares_within_0.3_eV_of_the_conduction_band_bottom_percent": {"In 5s": 46, "Se 4p": 36, "Cl 3p": 6, "In 5p": 3, "the rest": 8}, "shares_of_the_highest_filled_state_percent": {"Se 4p": 89, "Cl 3p": 7, "In 5p": 2, "the rest": 2}, "shares_of_the_lowest_empty_state_percent": {"In 5s": 45, "Se 4p": 40, "Cl 3p": 4, "In 5p": 3, "the rest": 8}}, "structure": {"cell": {"a": 6.665, "b": 7.504, "c": 6.892, "beta": 112.87}, "sites": [["In", "4e", 0.0278, 0.1257, 0.2342], ["Se", "4e", 0.2496, 0.1199, 0.9822], ["Cl", "4e", 0.2457, 0.6232, 1.0096]], "relaxed_in": "r²SCAN+rVV10", "starting_structure": "a guess, made by putting other elements into another crystal's structure, and relaxing or resizing it with learned potentials"}, "ground_state": {"method": "r²SCAN+rVV10", "program": "our DFT code", "energy_above_hull_meV_per_atom": 0, "magnetic_order": "none"}, "notes_on_the_results": {"notes": ["Part of In 5p lies far down, among the s bands, which pull its lower mark down to −14.3 eV, and can pull its centre too, which comes out at −5.75 eV, so neither is given as a value."]}, "run_times": {"this_property": ["Our DFT code, r²SCAN+rVV10 single point with density of states (12 atoms, 4×4×4 k-mesh, 648-point k-mesh for the density of states): 47 s on 16 vCPUs (Intel Xeon)."]}}